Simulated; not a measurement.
{"formula": "Y4Ru3", "space_group": "I-43m", "property": "Bader charges", "method": {"name": "r²SCAN, with Bader's analysis of the density", "program": "our DFT code", "known_error": "In our tests on over 100 crystals, our DFT code's and VASP's mean charges of an element differed by 0.01 e in the median, and by about 0.3 e at most, in perchlorates, where our DFT code's match a calculation with all the electrons."}, "notes": ["A Bader charge is not an oxidation state: in a salt it's usually smaller, and in an alloy it also counts how the atoms share the space.", "Our own script averages the atoms' charges, and gives any maximum of the density on a bond between two like atoms of a non-metal or metalloid to those atoms.", "Electrons between the atoms, as in an electride, count as an atom's unless the density has a maximum there."], "caution": "The crystal's structure or ground state is in some doubt; see the notes after the results.", "structure": {"cell": {"a": 6.73}, "sites": [["Y", "8c", 0.2082, 0.2082, 0.2082], ["Ru", "6b", 0, 0.5, 0.5]], "relaxed_in": "r²SCAN", "starting_structure": "a guess, made by putting other elements into another crystal's structure, and relaxing or resizing it with learned potentials"}, "values": {"mean_charges_e": {"Y": 1.43, "Ru": -1.9}, "mean_basin_volumes_Å3": {"Y": 16.5, "Ru": 28.8}}, "ground_state": {"method": "r²SCAN", "program": "our DFT code", "energy_above_hull_meV_per_atom": 1, "magnetic_order": "none"}, "notes_on_the_results": {"notes": ["The remaining notes are on the crystal's structure and ground state.", "Learned potentials relaxed some other structures of this formula and put them higher, and DFT didn't calculate them, so one may still be lower."]}, "run_times": {"this_property": ["Our DFT code, r²SCAN single point with Bader charges (7 atoms, 9×9×9 k-mesh): 12 s on 4 vCPUs (AMD EPYC)."]}}